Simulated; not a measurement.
{"material": "Cu3Sn", "structure_type": "space group Pmmn", "space_group": "Pmmn (59)", "method": "Plane-wave PAW DFT, on a perfect, fully ordered crystal. r²SCAN, PBEsol and RPBE each relaxed it at 0 K within its space group, and searched its primitive cell for a lower electronic or magnetic state. Each keeps its own lattice. The main method is r²SCAN, whose lattice and moments any further method takes, with no such search. Spin–orbit coupling is left out unless it's named. The values are thermal means at 295 K over the interpolated bands' Fermi surface, of both spins. ρλ is the resistivity times the mean free path if every state has the same path, and at equal specularity and reflection a lower one usually means that walls and grain boundaries cost less. Its mean is that of the mean conductivity. The ballistic conductance is per area of the named plane. Sheets are counted in the double-zone scheme where the space group sticks bands together. A separate HSE06 run did search for a lower state, and the doubts give its result. These values have no lab check of their own.", "conventional_cell_by_method": {"r²SCAN": {"a_A": 4.2833, "b_A": 5.4686, "c_A": 4.7876}, "PBEsol": {"a_A": 4.2585, "b_A": 5.4342, "c_A": 4.7771}, "RPBE": {"a_A": 4.3788, "b_A": 5.6007, "c_A": 4.9321}}, "primitive_cell_in_r²SCAN": {"vectors_A": [[4.2833, 0.0, 0.0], [0.0, 5.4686, 0.0], [0.0, 0.0, 4.7876]], "fractional_sites": [["Cu", 0.0, 0.0, 0.201], ["Cu", 0.5, 0.5, 0.799], ["Cu", 0.0, 0.2531, 0.6552], ["Cu", 0.0, 0.7469, 0.6552], ["Cu", 0.5, 0.7531, 0.3448], ["Cu", 0.5, 0.2469, 0.3448], ["Sn", 0.0, 0.5, 0.1577], ["Sn", 0.5, 0.0, 0.8423]]}, "by_method": {"r²SCAN": {"rho_lambda_1e-16_ohm_m2": {"along a": 9.47, "along b": 9.42, "along c": 10.2, "mean": 9.7}, "ballistic_conductance_1e15_S_m2": {"(001)": 0.735, "(100)": 0.746, "(010)": 0.802, "(110)": 0.796, "(101)": 0.784, "(011)": 0.759, "(111)": 0.78, "mean over all planes": 0.773}, "area_of_both_spins_per_A2": 31.5, "mean_speed_1e5_m_s": 11.2, "states_per_eV_and_atom": 0.25}, "PBEsol": {"rho_lambda_1e-16_ohm_m2": {"along a": 9.37, "along b": 9.31, "along c": 10.2, "mean": 9.6}, "ballistic_conductance_1e15_S_m2": {"(001)": 0.74, "(100)": 0.755, "(010)": 0.811, "(110)": 0.803, "(101)": 0.792, "(011)": 0.766, "(111)": 0.787, "mean over all planes": 0.781}, "area_of_both_spins_per_A2": 31.8, "mean_speed_1e5_m_s": 10.8, "states_per_eV_and_atom": 0.259}, "RPBE": {"rho_lambda_1e-16_ohm_m2": {"along a": 10.0, "along b": 10.3, "along c": 11.0, "mean": 10.4}, "ballistic_conductance_1e15_S_m2": {"(001)": 0.685, "(100)": 0.71, "(010)": 0.741, "(110)": 0.739, "(101)": 0.735, "(011)": 0.705, "(111)": 0.725, "mean over all planes": 0.721}, "area_of_both_spins_per_A2": 29.4, "mean_speed_1e5_m_s": 10.4, "states_per_eV_and_atom": 0.273}, "r²SCAN with spin–orbit coupling": {"rho_lambda_1e-16_ohm_m2": {"along a": 9.52, "along b": 9.54, "along c": 10.3, "mean": 9.79}, "ballistic_conductance_1e15_S_m2": {"(001)": 0.729, "(100)": 0.741, "(010)": 0.791, "(110)": 0.79, "(101)": 0.778, "(011)": 0.752, "(111)": 0.773, "mean over all planes": 0.766}, "area_of_both_spins_per_A2": 31.2, "mean_speed_1e5_m_s": 11.1, "states_per_eV_and_atom": 0.251}, "LAK": {"rho_lambda_1e-16_ohm_m2": {"along a": 9.54, "along b": 9.34, "along c": 10.3, "mean": 9.72}, "ballistic_conductance_1e15_S_m2": {"(001)": 0.732, "(100)": 0.737, "(010)": 0.804, "(110)": 0.798, "(101)": 0.779, "(011)": 0.758, "(111)": 0.779, "mean over all planes": 0.772}, "area_of_both_spins_per_A2": 31.5, "mean_speed_1e5_m_s": 11.1, "states_per_eV_and_atom": 0.251}, "TASK": {"rho_lambda_1e-16_ohm_m2": {"along a": 9.52, "along b": 9.48, "along c": 10.3, "mean": 9.76}, "ballistic_conductance_1e15_S_m2": {"(001)": 0.73, "(100)": 0.742, "(010)": 0.795, "(110)": 0.792, "(101)": 0.779, "(011)": 0.754, "(111)": 0.775, "mean over all planes": 0.768}, "area_of_both_spins_per_A2": 31.3, "mean_speed_1e5_m_s": 11.8, "states_per_eV_and_atom": 0.237}, "HSE06": {"rho_lambda_1e-16_ohm_m2": {"along a": 9.62, "along b": 9.73, "along c": 10.6, "mean": 9.96}, "ballistic_conductance_1e15_S_m2": {"(001)": 0.714, "(100)": 0.733, "(010)": 0.776, "(110)": 0.778, "(101)": 0.765, "(011)": 0.738, "(111)": 0.76, "mean over all planes": 0.753}, "area_of_both_spins_per_A2": 30.7, "mean_speed_1e5_m_s": 13.0, "states_per_eV_and_atom": 0.211}}, "mean_rho_lambda": {"range_across_methods_as_percent_of_their_mean": 8.2, "over_copper's_in_the_same_functional": {"r²SCAN": 1.48, "PBEsol": 1.47, "RPBE": 1.5, "r²SCAN with spin–orbit coupling": 1.49, "LAK": 1.47, "TASK": 1.49, "HSE06": 1.51}}, "sheets_in_r²SCAN_at_0_K_with_at_least_1_percent_of_the_area": [{"copies": 1, "form": "open", "percent_of_the_area": 81.0, "mean_speed_1e5_m_s": 11.0}, {"copies": 2, "form": "closed, around holes", "percent_of_the_area": 17.0, "mean_speed_1e5_m_s": 11.9}, {"copies": 2, "form": "closed, around holes", "percent_of_the_area": 1.9, "mean_speed_1e5_m_s": 10.0}], "percent_of_the_projected_states_within_0.1_eV_of_the_Fermi_level_in_r²SCAN": {"Cu s": 13, "Cu p": 12, "Cu d": 29, "Sn s": 6, "Sn p": 40}, "notes_on_the_results": {"doubts": ["In HSE06 the program warned of a possible lower state, with a gap or unpaired spins, though true metals can get that warning too. A search of the primitive cell found none."]}, "run_times": ["r²SCAN relaxation of the crystal, with a search for lower electronic states, in the DFT code (8 atoms): 171 s on 32 vCPUs (Intel Xeon).", "PBEsol relaxation of the crystal, with a search for lower electronic states, in the DFT code (8 atoms): 73 s on 32 vCPUs (AMD EPYC).", "RPBE relaxation of the crystal, with a search for lower electronic states, in the DFT code (8 atoms): 107 s on 32 vCPUs (Intel Xeon).", "r²SCAN Fermi surface, in the DFT code (8 atoms): 48 s on 16 vCPUs (AMD EPYC 9755).", "PBEsol Fermi surface, in the DFT code (8 atoms): 15 s on 16 vCPUs (AMD EPYC).", "RPBE Fermi surface, in the DFT code (8 atoms): 27 s on 16 vCPUs (AMD EPYC).", "r²SCAN with spin–orbit coupling Fermi surface, in the DFT code (8 atoms): 176 s on 16 vCPUs (Intel Xeon).", "LAK Fermi surface, in the DFT code (8 atoms): 56 s on 16 vCPUs (Intel Xeon).", "TASK Fermi surface, in the DFT code (8 atoms): 37 s on 16 vCPUs (Intel Xeon 6975P-C).", "HSE06 Fermi surface, in the DFT code (8 atoms): 101 s on 16 vCPUs (AMD EPYC 9R45).", "HSE06 Fermi surface after a search for lower electronic states, in the DFT code (8 atoms): 238 s on 16 vCPUs (AMD EPYC 9R45)."]}